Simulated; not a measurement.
{"reaction": "RuCl4 + Si2Cl6 → Ru(SiCl3)Cl3 + SiCl4", "what": "Silylation in the gas: Cl on Ru changes places with SiCl3 on the Si of Si2Cl6.", "about": "One reaction of two uncharged molecules in the gas. The first is a precursor for atomic layer or chemical vapour deposition, a fragment of one or the product of its earlier exchanges, and the other a co-reactant, etchant, by-product or radical that it may meet. Such reactions run where doses overlap, and are only analogues of those on a surface. The reaction was listed by rule, so the same pair may react faster in another way, and its molecules may never have been made. Each is taken as a monomer, though some, such as BH3 and many of Al's, dimerise. Formulas show which atoms are joined, and no multiple bonds.", "method": {"program": "PySCF 2.15.1, in Gaussian basis sets with density fitting. Elements beyond Kr have scalar-relativistic core potentials, and lighter ones no relativity.", "search": "The learned potential OrbMol-v2 searched each molecule's shapes, conformers and spins. It sought the path from random guesses with the bonds half made, and by drawing the free molecules together, and followed each saddle down on both sides. Isomers of one complex are taken to interconvert freely.", "structures": "The lowest few forms of each molecule and the lowest path's saddles were relaxed in ωB97X-D3(BJ), in def2-TZVP with def2-SVP on C and H. So were that path's intermediates, and the reactants' complex and the deepest one where the potential binds them by over 34 kJ/mol, in one whole spin. That functional also gave the harmonic vibrations (by finite differences), the dipoles, the Mayer bond orders and the Hirshfeld charges, whose free atoms are spherical, spin-restricted Hartree–Fock ones.", "energies": "Single points on those structures in def2-TZVPD, with no counterpoise correction. ωB97M-V is the main method, and each molecule has the spin that is lowest in it. Open shells are unrestricted, and so is a singlet saddle, pair's complex or molecule with a partly filled d shell, where ωB97X-D3(BJ) finds that lower. Those states were tested for stability only in that functional, from which the others start. The d⁰ molecules of Cr, Ru and Os were tested too, unless a doubt says otherwise, but are taken as open shells only where all four functionals prefer that by 8 kJ/mol or more, since exact exchange favours it. Other singlet molecules are restricted and untested. r²SCAN has no exact exchange, and usually puts barriers too low. Spin–orbit coupling is left out, but for the levels of free O, OH and halogen atoms, which are from separate first-order PBE0 runs in our DFT code.", "CCSD(T)": "On restricted Hartree–Fock orbitals with a frozen core, in def2-TZVPP, plus MP2's change on going to def2-QZVPP. It isn't extrapolated to a complete basis. Transition metals' outer s and p shells, and the d shells of Ga to Br and In to I, are correlated in these valence bases with no counterpoise correction, which overbinds their saddles and complexes (by up to 26 kJ/mol, or 39%, in a few tests in MP2).", "thermal_terms": "Ideal gases at 1 bar, of rigid rotors with unscaled harmonic vibrations, each in one conformer. The entropy of modes under about 100 cm⁻¹ is damped by Grimme's formula. All the methods share these terms."}, "known_errors": ["Against measurements on small molecules, ωB97M-V missed three of our five marks. Its reaction enthalpies are off by 7 kJ/mol on average (8%) in 27 cases with no transition metal, which passed, and by 20 (24%) in 14 with one, which missed. Its 16 rates of abstraction are off threefold on average, which passed. Its 12 other rates are off twentyfold, and their changes between like cases by 106%, which missed. The worst are its only two of transition metals: Ti(NMe2)4 with NH3 is ten million times too slow, for no known reason, and Fe(CO)4 with H2, which changes spin, 20,000 times too fast. Its 20 activation energies are off by 7 kJ/mol (42%), which missed. In that order CCSD(T), which lacks that Ti case, is off by 6%, 16%, elevenfold, eightfold and 21%. Four more cases have no calculated rate. Nearly all the rates are of silanes and germanes, and none is of Mo, W, Ru, Rh or Ir, nor of an exchange between centres, a silylation, an addition to an oxo or a transfer of O.", "In 47 random cases with a rate, most of them small, a separate search from other random starts gave one over ten times higher in 1 (2%), by 300,000 times, and over ten times lower in 2.", "DFT refines only the potential's lowest saddle for a stage, unless that fails. "], "molecules": {"RuCl4": {"spin": "singlet", "other_spins_over_it_kJ_mol": {"quintet": {"ωB97M-V": 25.2, "PW6B95-D3(BJ)": 20.9, "PBE0-D3(BJ)": 6.1, "r²SCAN-D4": -11.8}, "triplet": {"ωB97M-V": 33.0, "PW6B95-D3(BJ)": 28.4, "PBE0-D3(BJ)": 22.0, "r²SCAN-D4": 18.0}}, "reacting_bonds": ["Ru–Cl 2.16 Å, order 1.10"], "charges_e": ["Ru +0.51"], "dipole_D": 0.01, "symmetry_number": 12}, "Si2Cl6": {"spin": "singlet", "reacting_bonds": ["Si–Si 2.31 Å, order 0.90"], "charges_e": ["Si +0.24"], "dipole_D": 0.0, "symmetry_number": 6}, "Ru(SiCl3)Cl3": {"spin": "singlet", "other_spins_over_it_kJ_mol": {"triplet": {"ωB97M-V": 5.8, "PW6B95-D3(BJ)": 7.1, "PBE0-D3(BJ)": 3.8, "r²SCAN-D4": 5.2}}, "reacting_bonds": ["Ru–Si 2.26 Å, order 1.07"], "charges_e": ["Ru +0.36"], "dipole_D": 1.21, "symmetry_number": 3}, "SiCl4": {"spin": "singlet", "reacting_bonds": ["Si–Cl 2.02 Å, order 1.25"], "charges_e": ["Si +0.34"], "dipole_D": 0.01, "symmetry_number": 12}}, "reaction_enthalpy_at_298_K_kJ_mol": {"ωB97M-V": -143.7, "PW6B95-D3(BJ)": -133.6, "PBE0-D3(BJ)": -131.5, "r²SCAN-D4": -129.5, "CCSD(T)": -154.4, "range": "24.9 kJ/mol, 18% of their mean size", "signs": "agree"}, "of_which_zero_point_kJ_mol": 2.0, "reaction_entropy_at_298_K_J_mol_K": -10.7, "ωB97M-V_reaction_free_energy_at_1_bar_kJ_mol": {"100 °C": -140.2, "200 °C": -139.9, "300 °C": -139.8, "400 °C": -139.7}, "paths": [{"whole_spin": "singlet", "tries": 240, "path": "The lowest found, which DFT didn't confirm whole, so it has no rate. A lower one may exist.", "stages": [{"no_saddle_in_DFT": "The potential has one between the reactants' complex and the products' complex. DFT converged one from it, but its descents didn't reach those minima.", "electronic_energy_of_the_potentials_saddle_over_the_free_reactants_kJ_mol": {"ωB97M-V": 106.8, "PW6B95-D3(BJ)": 78.7, "PBE0-D3(BJ)": 86.1, "r²SCAN-D4": 74.2, "range": "32.6 kJ/mol, 38% of their mean size", "signs": "agree"}}]}], "doubts": ["Some of these results are doubtful; see the notes after them."], "notes_on_the_results": {"doubts": ["RuCl4 is lower as a quintet in r²SCAN-D4 (12 kJ/mol), but every method's values are for the singlet."]}, "run_times": ["search over shapes, conformers and spins, with the learned potential OrbMol-v2, 4 runs (5 to 8 atoms): 10 to 56 s each on 4 vCPUs (AMD EPYC, Intel Xeon).", "ωB97X-D3(BJ) relaxations and vibrations, and single points in four functionals, in PySCF, 2 runs (5 to 8 atoms): 3,400 to 9,761 s each on 16 vCPUs (AMD EPYC).", "ωB97X-D3(BJ) relaxations and vibrations, and single points in four functionals, in PySCF, 2 runs (5 to 8 atoms): 105 to 576 s each on 8 vCPUs (AMD EPYC).", "search for a reaction's path, with the learned potential OrbMol-v2, 2 runs (13 atoms): 445 to 750 s each on 16 vCPUs (AMD EPYC).", "ωB97X-D3(BJ) saddle search and vibrations, and single points in four functionals, in PySCF (13 atoms): 59,230 s on 32 vCPUs (AMD EPYC).", "CCSD(T) in a triple-zeta basis, and MP2 in that and a quadruple-zeta one, in PySCF, 2 runs (5 atoms): 164 to 392 s each on 8 vCPUs (AMD EPYC).", "CCSD(T) in a triple-zeta basis, and MP2 in that and a quadruple-zeta one, in PySCF, 2 runs (8 atoms): 1,452 to 2,509 s each on 16 vCPUs (AMD EPYC, Intel Xeon)."]}